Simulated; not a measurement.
{"formula": "Ba2Ti7O16", "space_group": "R-3", "property": "Bader charges", "method": {"name": "r²SCAN, with Bader's analysis of the density", "program": "our DFT code", "known_error": "In our tests on over 100 crystals, our DFT code's and VASP's mean charges of an element differed by 0.01 e in the median, and by about 0.3 e at most, in perchlorates, where our DFT code's match a calculation with all the electrons."}, "notes": ["A Bader charge is not an oxidation state: in a salt it's usually smaller, and in an alloy it also counts how the atoms share the space.", "Our own script averages the atoms' charges, and gives any maximum of the density on a bond between two like atoms of a non-metal or metalloid to those atoms.", "The remaining notes are on the crystal's structure and ground state.", "The gap in r²SCAN is typically 20 to 30% too narrow, by our tests."], "values": {"mean_charges_e": {"Ba": 1.55, "Ti": 2.34, "O": -1.22}, "mean_basin_volumes_Å3": {"Ba": 20.4, "Ti": 7.0, "O": 11.8}}, "structure": {"cell": {"a": 6.168, "c": 25.366}, "sites": [["Ba", "6c", 0, 0, 0.3337], ["Ti", "3a", 0, 0, 0], ["Ti", "18f", 0.0021, 0.3681, 0.8818], ["O", "6c", 0, 0, 0.2301], ["O", "6c", 0, 0, 0.436], ["O", "18f", 0.0057, 0.2589, 0.9526], ["O", "18f", 0.0161, 0.2803, 0.138]], "relaxed_in": "r²SCAN", "starting_structure": "a guess, made by putting other elements into a known structure and scaling its cell"}, "ground_state": {"method": "r²SCAN", "program": "our DFT code", "energy_above_hull_meV_per_atom": 146, "magnetic_order": "none"}, "run_times": {"this_property": ["Our DFT code, r²SCAN single point with Bader charges (25 atoms, 196 k-points): 13 s on 16 vCPUs (AMD EPYC)."]}}